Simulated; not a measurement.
{"series": "N replaced by 2 O, on bare TiN(100)", "what_changes": "the coverage", "about": "These values are gathered from the members' own records, and the series may have further members that aren't given here. A pair of members is compared in the methods that have both. The methods disagree on it if two put it in opposite orders, each by more than any stated margin, and it's otherwise too close to tell if one is within that margin. Signs are counted likewise. A percentage is null where the mean size is within the margin. Agreement between methods doesn't show that they're right.", "quantities": [{"quantity": "the mean energy of N(surface) + 2 H₂O(g) → 2 O(surface) + NH₃(g) + 1/2 H₂(g), in eV", "methods_and_checks": ["r²SCAN+rVV10, on the lowest structures that a search on learned potentials and DFT's relaxations found. A mean or a change counts from the starting surface. RPBE and rev-vdW-DF2 are single points on the r²SCAN+rVV10 structures and lattice, and of those only rev-vdW-DF2 has dispersion. The cell keeps the untreated lattice, so a modified layer can be strained. Energies have no zero-point, thermal or spin–orbit terms, and none is a barrier. These values haven't been checked against measurements."], "members": [{"member": "1.4 per nm², or 1/8 for each (1×1) cell of the unreconstructed face", "note": "Back bonds broken in the cell, besides those of the atoms that were exchanged: 1. Added atoms that lie beneath a neighbour: 0.", "r²SCAN+rVV10": -1.57, "RPBE": -1.25, "rev-vdW-DF2": -1.35}, {"member": "2.8 per nm², or 1/4 for each (1×1) cell of the unreconstructed face", "note": "Back bonds broken in the cell, besides those of the atoms that were exchanged: 2. Added atoms that lie beneath a neighbour: 0.", "r²SCAN+rVV10": -1.6, "RPBE": -1.25, "rev-vdW-DF2": -1.37}, {"member": "5.6 per nm², or 1/2 for each (1×1) cell of the unreconstructed face", "note": "Back bonds broken in the cell, besides those of the atoms that were exchanged: 1. Added atoms that lie beneath a neighbour: 0. Atoms other than H, N, O, S and halogens that lie over 1.2 Å from the starting places that they best match: 1 Ti (up to 5.2 Å; 1 lifted by over 1.5 Å, and at most 2.1). New bonds among the surface's own atoms: 1 Ti–N.", "r²SCAN+rVV10": -2.2, "RPBE": -1.65, "rev-vdW-DF2": -1.93}, {"member": "8.4 per nm², or 3/4 for each (1×1) cell of the unreconstructed face", "note": "Back bonds broken in the cell, besides those of the atoms that were exchanged: 6. Added atoms that lie beneath a neighbour: 2. Atoms other than H, N, O, S and halogens that lie over 1.2 Å from the starting places that they best match: 4 Ti (up to 3.1 Å; 4 lifted by over 1.5 Å, and at most 1.9).", "r²SCAN+rVV10": -2.36, "RPBE": -1.94, "rev-vdW-DF2": -2.08}, {"member": "11.2 per nm², or 1 for each (1×1) cell of the unreconstructed face", "note": "Back bonds broken in the cell, besides those of the atoms that were exchanged: 6. Added atoms that lie beneath a neighbour: 8. Atoms other than H, N, O, S and halogens that lie over 1.2 Å from the starting places that they best match: 6 Ti (up to 2.8 Å; 4 lifted by over 1.5 Å, and at most 1.8).", "r²SCAN+rVV10": -2.36, "RPBE": -1.87, "rev-vdW-DF2": -2.08}], "agreement": {"margin": 0.03, "all methods": {"on_each_member's_sign": {"agree": 5, "disagree": 0}, "on_each_pair's_order": {"agree": 8, "disagree": 0, "too_close_to_tell": 2}}, "RPBE against r²SCAN+rVV10": {"on_each_member's_sign": {"agree": 5, "disagree": 0}, "on_each_pair's_order": {"agree": 8, "disagree": 0, "too_close_to_tell": 2}, "mean_difference": 0.426, "mean_absolute_difference_as_percent_of_the_mean_size": 21.1, "mean_absolute_difference_in_changes_between_members_as_percent_of_their_mean_size": 25.6}, "rev-vdW-DF2 against r²SCAN+rVV10": {"on_each_member's_sign": {"agree": 5, "disagree": 0}, "on_each_pair's_order": {"agree": 8, "disagree": 0, "too_close_to_tell": 2}, "mean_difference": 0.256, "mean_absolute_difference_as_percent_of_the_mean_size": 12.7, "mean_absolute_difference_in_changes_between_members_as_percent_of_their_mean_size": 7.3}}}, {"quantity": "the change of the work function, in eV", "methods_and_checks": ["r²SCAN+rVV10, on the lowest structures that a search on learned potentials and DFT's relaxations found. A mean or a change counts from the starting surface. RPBE and rev-vdW-DF2 are single points on the r²SCAN+rVV10 structures and lattice, and of those only rev-vdW-DF2 has dispersion. The cell keeps the untreated lattice, so a modified layer can be strained. Energies have no zero-point, thermal or spin–orbit terms, and none is a barrier. These values haven't been checked against measurements. A rebuilt layer's shift of levels depends on the structure that its search ended in, which all the methods share. In 76 such layers a second search moved it by a mean 22% (0.24 eV) in r²SCAN+rVV10, and by up to 2 eV, with a change of sign. It moved 78 plain overlayers' shifts by a mean 4%, and seven of those by 0.05 to 0.5 eV."], "members": [{"member": "1.4 per nm², or 1/8 for each (1×1) cell of the unreconstructed face", "r²SCAN+rVV10": 1.28, "RPBE": 1.26, "rev-vdW-DF2": 1.2}, {"member": "2.8 per nm², or 1/4 for each (1×1) cell of the unreconstructed face", "r²SCAN+rVV10": 2.28, "RPBE": 2.24, "rev-vdW-DF2": 2.13}, {"member": "5.6 per nm², or 1/2 for each (1×1) cell of the unreconstructed face", "r²SCAN+rVV10": 1.59, "RPBE": 1.57, "rev-vdW-DF2": 1.46}, {"member": "8.4 per nm², or 3/4 for each (1×1) cell of the unreconstructed face", "r²SCAN+rVV10": 0.78, "RPBE": 0.82, "rev-vdW-DF2": 0.71}, {"member": "11.2 per nm², or 1 for each (1×1) cell of the unreconstructed face", "r²SCAN+rVV10": 0.88, "RPBE": 0.91, "rev-vdW-DF2": 0.8}], "agreement": {"margin": 0.03, "all methods": {"on_each_member's_sign": {"agree": 5, "disagree": 0}, "on_each_pair's_order": {"agree": 10, "disagree": 0}}, "RPBE against r²SCAN+rVV10": {"on_each_member's_sign": {"agree": 5, "disagree": 0}, "on_each_pair's_order": {"agree": 10, "disagree": 0}, "mean_difference": -0.002, "mean_absolute_difference_as_percent_of_the_mean_size": 2.2, "mean_absolute_difference_in_changes_between_members_as_percent_of_their_mean_size": 5.7}, "rev-vdW-DF2 against r²SCAN+rVV10": {"on_each_member's_sign": {"agree": 5, "disagree": 0}, "on_each_pair's_order": {"agree": 10, "disagree": 0}, "mean_difference": -0.102, "mean_absolute_difference_as_percent_of_the_mean_size": 7.5, "mean_absolute_difference_in_changes_between_members_as_percent_of_their_mean_size": 5.7}}}, {"quantity": "the energy to take off TiO(g), in eV", "methods_and_checks": ["r²SCAN+rVV10. Each value is one local removal from the lowest structure that a search found, with ligands from within 5 Å. What stays behind was only relaxed, so a value is an upper bound, and can jump by several eV between members with the atom that was within reach and how well its hole heals. All the methods share those structures, so their agreement doesn't make such a jump a trend in etching. None has been checked against a measurement. RPBE and rev-vdW-DF2 are single points on the r²SCAN+rVV10 structures and lattice, and of those only rev-vdW-DF2 has dispersion. The cell keeps the untreated lattice, so a modified layer can be strained. Energies have no zero-point, thermal or spin–orbit terms, and none is a barrier."], "members": [{"member": "1.4 per nm², or 1/8 for each (1×1) cell of the unreconstructed face", "note": "Bonds cut: 3 Ti–N and 1 Ti–O. It had 1 of its 1 ligand already.", "r²SCAN+rVV10": 6.84, "RPBE": 5.8, "rev-vdW-DF2": 6.8}, {"member": "2.8 per nm², or 1/4 for each (1×1) cell of the unreconstructed face", "note": "Bonds cut: 2 Ti–N and 2 Ti–O. It had 1 of its 1 ligand already.", "r²SCAN+rVV10": 6.28, "RPBE": 5.21, "rev-vdW-DF2": 6.25}], "agreement": {"margin": 0.03, "all methods": {"on_each_member's_sign": {"agree": 2, "disagree": 0}, "on_each_pair's_order": {"agree": 1, "disagree": 0}}, "RPBE against r²SCAN+rVV10": {"on_each_member's_sign": {"agree": 2, "disagree": 0}, "on_each_pair's_order": {"agree": 1, "disagree": 0}, "mean_difference": -1.06, "mean_absolute_difference_as_percent_of_the_mean_size": 16.1, "mean_absolute_difference_in_changes_between_members_as_percent_of_their_mean_size": 5.4}, "rev-vdW-DF2 against r²SCAN+rVV10": {"on_each_member's_sign": {"agree": 2, "disagree": 0}, "on_each_pair's_order": {"agree": 1, "disagree": 0}, "mean_difference": -0.035, "mean_absolute_difference_as_percent_of_the_mean_size": 0.5, "mean_absolute_difference_in_changes_between_members_as_percent_of_their_mean_size": 1.8}}}, {"quantity": "the energy to take off TiO₂(g), in eV", "methods_and_checks": ["r²SCAN+rVV10. Each value is one local removal from the lowest structure that a search found, with ligands from within 5 Å. What stays behind was only relaxed, so a value is an upper bound, and can jump by several eV between members with the atom that was within reach and how well its hole heals. All the methods share those structures, so their agreement doesn't make such a jump a trend in etching. None has been checked against a measurement. RPBE and rev-vdW-DF2 are single points on the r²SCAN+rVV10 structures and lattice, and of those only rev-vdW-DF2 has dispersion. The cell keeps the untreated lattice, so a modified layer can be strained. Energies have no zero-point, thermal or spin–orbit terms, and none is a barrier."], "members": [{"member": "1.4 per nm², or 1/8 for each (1×1) cell of the unreconstructed face", "note": "Bonds cut: 3 Ti–N and 4 Ti–O. It had 2 of its 2 ligands already.", "r²SCAN+rVV10": 8.87, "RPBE": 6.81, "rev-vdW-DF2": 8.28}, {"member": "2.8 per nm², or 1/4 for each (1×1) cell of the unreconstructed face", "note": "Bonds cut: 2 Ti–N and 3 Ti–O. It had 2 of its 2 ligands, but by the net change it left 1 of those behind, and took 1 from other atoms.", "r²SCAN+rVV10": 6.24, "RPBE": 4.7, "rev-vdW-DF2": 5.7}, {"member": "5.6 per nm², or 1/2 for each (1×1) cell of the unreconstructed face", "note": "Bonds cut: 1 Ti–N and 4 Ti–O. It had 2 of its 2 ligands already.", "r²SCAN+rVV10": 8.04, "RPBE": 5.72, "rev-vdW-DF2": 7.32}, {"member": "8.4 per nm², or 3/4 for each (1×1) cell of the unreconstructed face", "note": "Bonds cut: 1 Ti–N and 6 Ti–O. It had 2 of its 2 ligands already.", "r²SCAN+rVV10": 10.17, "RPBE": 7.16, "rev-vdW-DF2": 9.2}, {"member": "11.2 per nm², or 1 for each (1×1) cell of the unreconstructed face", "note": "Bonds cut: 1 Ti–N and 9 Ti–O. It had 2 of its 2 ligands, but by the net change it left 1 of those behind, and took 1 from other atoms.", "r²SCAN+rVV10": 8.53, "RPBE": 6.1, "rev-vdW-DF2": 7.88}], "agreement": {"margin": 0.03, "all methods": {"on_each_member's_sign": {"agree": 5, "disagree": 0}, "on_each_pair's_order": {"agree": 10, "disagree": 0}}, "RPBE against r²SCAN+rVV10": {"on_each_member's_sign": {"agree": 5, "disagree": 0}, "on_each_pair's_order": {"agree": 10, "disagree": 0}, "mean_difference": -2.27, "mean_absolute_difference_as_percent_of_the_mean_size": 27.1, "mean_absolute_difference_in_changes_between_members_as_percent_of_their_mean_size": 38.1}, "rev-vdW-DF2 against r²SCAN+rVV10": {"on_each_member's_sign": {"agree": 5, "disagree": 0}, "on_each_pair's_order": {"agree": 10, "disagree": 0}, "mean_difference": -0.694, "mean_absolute_difference_as_percent_of_the_mean_size": 8.3, "mean_absolute_difference_in_changes_between_members_as_percent_of_their_mean_size": 11.4}}}, {"quantity": "the energy to take off NO(g), in eV", "methods_and_checks": ["r²SCAN+rVV10. Each value is one local removal from the lowest structure that a search found, with ligands from within 5 Å. What stays behind was only relaxed, so a value is an upper bound, and can jump by several eV between members with the atom that was within reach and how well its hole heals. All the methods share those structures, so their agreement doesn't make such a jump a trend in etching. None has been checked against a measurement. RPBE and rev-vdW-DF2 are single points on the r²SCAN+rVV10 structures and lattice, and of those only rev-vdW-DF2 has dispersion. The cell keeps the untreated lattice, so a modified layer can be strained. Energies have no zero-point, thermal or spin–orbit terms, and none is a barrier."], "members": [{"member": "1.4 per nm², or 1/8 for each (1×1) cell of the unreconstructed face", "note": "Bonds cut: 5 Ti–N and 1 Ti–O. It had none of its 1 ligand, and took 1 from other atoms.", "r²SCAN+rVV10": 7.99, "RPBE": 6.63, "rev-vdW-DF2": 7.39}, {"member": "2.8 per nm², or 1/4 for each (1×1) cell of the unreconstructed face", "note": "Bonds cut: 5 Ti–N and 1 Ti–O. It had none of its 1 ligand, and took 1 from other atoms.", "r²SCAN+rVV10": 8.22, "RPBE": 6.83, "rev-vdW-DF2": 7.6}, {"member": "5.6 per nm², or 1/2 for each (1×1) cell of the unreconstructed face", "note": "Bonds cut: 6 Ti–N and 2 Ti–O. It had none of its 1 ligand, and took 1 from other atoms.", "r²SCAN+rVV10": 8.62, "RPBE": 6.71, "rev-vdW-DF2": 7.9}, {"member": "8.4 per nm², or 3/4 for each (1×1) cell of the unreconstructed face", "note": "Bonds cut: 6 Ti–N and 3 Ti–O. It had none of its 1 ligand, and took 1 from other atoms.", "r²SCAN+rVV10": 10.26, "RPBE": 8.24, "rev-vdW-DF2": 9.71}, {"member": "11.2 per nm², or 1 for each (1×1) cell of the unreconstructed face", "note": "Bonds cut: 5 Ti–N and 3 Ti–O. It had none of its 1 ligand, and took 1 from other atoms. Its own record lists a doubt.", "r²SCAN+rVV10": 9.97, "RPBE": 8.03, "rev-vdW-DF2": 9.35}], "agreement": {"margin": 0.03, "all methods": {"on_each_member's_sign": {"agree": 5, "disagree": 0}, "on_each_pair's_order": {"agree": 9, "disagree": 1}}, "RPBE against r²SCAN+rVV10": {"on_each_member's_sign": {"agree": 5, "disagree": 0}, "on_each_pair's_order": {"agree": 9, "disagree": 1}, "mean_difference": -1.72, "mean_absolute_difference_as_percent_of_the_mean_size": 19.1, "mean_absolute_difference_in_changes_between_members_as_percent_of_their_mean_size": 29.7}, "rev-vdW-DF2 against r²SCAN+rVV10": {"on_each_member's_sign": {"agree": 5, "disagree": 0}, "on_each_pair's_order": {"agree": 10, "disagree": 0}, "mean_difference": -0.622, "mean_absolute_difference_as_percent_of_the_mean_size": 6.9, "mean_absolute_difference_in_changes_between_members_as_percent_of_their_mean_size": 5.7}}}, {"quantity": "the energy to take off Ti(g), in eV", "methods_and_checks": ["r²SCAN+rVV10. Each value is one local removal from the lowest structure that a search found, with ligands from within 5 Å. What stays behind was only relaxed, so a value is an upper bound, and can jump by several eV between members with the atom that was within reach and how well its hole heals. All the methods share those structures, so their agreement doesn't make such a jump a trend in etching. None has been checked against a measurement. RPBE and rev-vdW-DF2 are single points on the r²SCAN+rVV10 structures and lattice, and of those only rev-vdW-DF2 has dispersion. The cell keeps the untreated lattice, so a modified layer can be strained. Energies have no zero-point, thermal or spin–orbit terms, and none is a barrier."], "members": [{"member": "5.6 per nm², or 1/2 for each (1×1) cell of the unreconstructed face", "note": "Bonds cut: 3 Ti–N and 2 Ti–O.", "r²SCAN+rVV10": 7.54, "RPBE": 7.03, "rev-vdW-DF2": 8.23}, {"member": "8.4 per nm², or 3/4 for each (1×1) cell of the unreconstructed face", "note": "Bonds cut: 2 Ti–N and 4 Ti–O.", "r²SCAN+rVV10": 8.05, "RPBE": 7.3, "rev-vdW-DF2": 8.62}, {"member": "11.2 per nm², or 1 for each (1×1) cell of the unreconstructed face", "note": "Bonds cut: 5 Ti–O.", "r²SCAN+rVV10": 7.89, "RPBE": 7.22, "rev-vdW-DF2": 8.49}], "agreement": {"margin": 0.03, "all methods": {"on_each_member's_sign": {"agree": 3, "disagree": 0}, "on_each_pair's_order": {"agree": 3, "disagree": 0}}, "RPBE against r²SCAN+rVV10": {"on_each_member's_sign": {"agree": 3, "disagree": 0}, "on_each_pair's_order": {"agree": 3, "disagree": 0}, "mean_difference": -0.643, "mean_absolute_difference_as_percent_of_the_mean_size": 8.2, "mean_absolute_difference_in_changes_between_members_as_percent_of_their_mean_size": 47.1}, "rev-vdW-DF2 against r²SCAN+rVV10": {"on_each_member's_sign": {"agree": 3, "disagree": 0}, "on_each_pair's_order": {"agree": 3, "disagree": 0}, "mean_difference": 0.62, "mean_absolute_difference_as_percent_of_the_mean_size": 7.9, "mean_absolute_difference_in_changes_between_members_as_percent_of_their_mean_size": 23.5}}}]}